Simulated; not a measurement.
{"formula": "BaAl2O4", "space_group": "P2_12_12_1", "property": "Pockels effect", "method": {"name": "r²SCAN perturbation theory for χ⁽²⁾, the Raman tensors, the Born charges and the vibrations at Γ, in a clamped cell at 0 K and at low optical frequency", "program": "The DFT code, with our own scripts for combining those by Veithen, Gonze and Ghosez's formula", "known_error": "The error of these figures isn't known, since our tests against measurement counted no such run."}, "notes": ["A direction in square brackets is a lattice vector's.", "The remaining notes are on the crystal's structure and ground state.", "The gap in r²SCAN is typically 20 to 30% too narrow, by our tests."], "caution": "Some of these results are doubtful; see the notes after them.", "values": {"largest_r_pm_per_V": null, "largest_n3r_pm_per_V": null, "largest_n3r_over_the_permittivity_along_the_field_pm_per_V": null}, "structure": {"cell": {"a": 5.226, "b": 8.827, "c": 9.04}, "sites": [["Ba", "4a", 0.0042, 0.004, 0.2523], ["Al", "4a", 0.0122, 0.3086, 0.9183], ["Al", "4a", 0.0154, 0.6993, 0.9166], ["O", "4a", 0.0705, 0.5038, 0.9209], ["O", "4a", 0.1416, 0.7634, 0.7482], ["O", "4a", 0.1826, 0.7734, 0.069], ["O", "4a", 0.1855, 0.775, 0.429]], "relaxed_in": "r²SCAN", "starting_structure": "a guess, made by putting other elements into another crystal's structure, and relaxing or resizing it with learned potentials"}, "ground_state": {"method": "r²SCAN", "program": "dft", "energy_above_hull_meV_per_atom": 0, "magnetic_order": "none"}, "notes_on_the_results": {"notes": ["This run failed a check, so its figures are only in these notes, as calculated, and aren't given as values. A polar vibration, at 22 cm⁻¹, is too near zero to tell whether the crystal would distort, since for such a vibration a real frequency under 30 cm⁻¹ can't be told from an imaginary one. That vibration's kinetic energy is 80% O and 11% Ba. The polar vibrations' springs are so weak, above all that of the one at 22 cm⁻¹, that an error of 0.06 eV/Å² in the force constants could change the result by more than a quarter.", "The electrons' response keeps r²SCAN's own gap, which is about 4.7 eV on its k-mesh, though a mesh can miss the band edges. The cell is clamped, as above its acoustic resonances, so the part that a piezoelectric strain adds is left out.", "r in pm/V, with its electrons' and its ions' parts in brackets, and x, y and z along a, b and c: r₄₁ = +9.37 (+0.03, +9.34), r₆₃ = −1.34 (+0.03, −1.37), r₅₂ = −0.17 (+0.03, −0.20), and symmetry gives the rest.", "The largest coefficient for any polarisation of the light and direction of the field is 9.37 pm/V, for light polarised along [011] and a field along a. The clamped permittivity along that field is 36.8.", "Of that coefficient, taken as positive, the electrons give +0.03 pm/V and the ions +9.34. The ions' largest part comes from the vibration at 22 cm⁻¹ (+9.85 pm/V, with its kinetic energy 80% on O and 11% on Ba). With the force constants stiffer by an assumed error of 0.06 eV/Å², the largest r would be about 2.97 pm/V. With them as much softer, it could change far more.", "The electrons' refractive index n at low frequency is 1.687 for light polarised along a, 1.692 along b and 1.691 along c. A field E changes the refractive index n by −n³rE/2.", "The product n³r reaches 45.4 pm/V, for about the same light and field as r.", "The ratio of n³r to the clamped permittivity along the field reaches 1.35 pm/V, for light polarised along [011] and a field at θ = 90° from z and φ = 50° from x. There n is 1.692, the clamped permittivity is 21.7, and r is 6.05 pm/V, of which the electrons give +0.02 pm/V and the ions +6.03. The ions' largest part comes from the vibration at 22 cm⁻¹ (+6.36 pm/V, with its kinetic energy 80% on O and 11% on Ba). With the force constants stiffer by an assumed error of 0.06 eV/Å², the r in the largest n³r over the permittivity would be about 1.92 pm/V. With them as much softer, it could change far more.", "The remaining notes are on the crystal's structure and ground state.", "The crystal's relaxation began in space group P2_1 with 28 atoms in the primitive cell, and ended within 0.03 Å of the higher symmetry of space group P2_12_12_1."]}, "run_times": {"this_property": ["r²SCAN DFPT Raman tensors and χ⁽²⁾ with their ground state (28 atoms, 12 k-points, 36-point k-mesh for the density and further k-points of its own for the field's response): 1.9 min on 16 vCPUs (Intel Xeon).", "r²SCAN DFPT Γ-point phonons, permittivity and Born charges with their ground state (28 atoms, 24 k-points, further k-points of its own for the field's response): 51 s on 16 vCPUs (AMD EPYC).", "Together these used 44 vCPU-minutes."]}}